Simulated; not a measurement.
{"material": "amorphous Si₆₅Sr₃₅ oxide", "family": "silicate, aluminate and oxynitride glasses", "design": {"Al": 0, "Mg": 0, "Sr": 35, "La": 0, "Y": 0, "Sc": 0, "Ta": 0, "Ti": 0, "nitrogen": 0}, "nominal_atomic_percent": {"Si": 24.53, "Sr": 13.21, "O": 62.26}, "method": "One small cell of this glass, which a learned potential quenched from the melt. r²SCAN in the DFT code relaxed the atoms without spin, in a cell whose volume the potential had set, and HSE06 was run on the result. A gap lies between a cell's highest filled and lowest empty levels at Γ, so tail and defect states count. The formation energy is from the elements' crystals and O₂ and N₂ molecules, with no correction. The quench is many orders of magnitude faster than any real melt's, and the glass has no hydrogen or pores, so a deposited film may be denser or lighter. This composition may crystallise or unmix when it is really melted.", "check_against_measurements": "None of these values has been checked against measurements.", "atoms_in_the_cell": {"O": 50, "Si": 20, "Sr": 10}, "shows_crystalline_order": false, "formation_energy_ev_per_atom": -3.068, "r2scan_gap_ev": 4.297, "hse06_gap_ev": 5.368, "relaxation": {"converged": true, "steps": 7, "energy_change_ev": -0.133, "largest_force_left_ev_per_angstrom": 0.027}, "structure_from_the_learned_potential": {"cubic_cell_side_angstrom": 10.627, "positions_angstrom": {"O": [[0.22, 2.076, 1.939], [5.592, 4.214, 2.975], [8.037, 6.193, 4.492], [7.957, 4.66, 9.158], [10.045, 7.356, 3.178], [3.266, 5.695, 2.303], [3.323, 2.037, 3.118], [3.549, 0.029, 1.476], [1.77, 2.837, 8.129], [4.809, 8.529, 8.025], [10.451, 4.649, 2.348], [9.62, 8.346, 10.58], [8.914, 8.579, 5.323], [7.098, 1.977, 2.832], [1.208, 3.124, 4.198], [2.96, 9.447, 9.808], [5.04, 2.23, 1.197], [9.005, 6.642, 7.732], [5.438, 4.221, 9.714], [3.646, 3.759, 5.19], [10.063, 0.104, 6.515], [4.671, 8.403, 0.729], [7.148, 2.033, 9.637], [5.605, 8.931, 3.241], [0.39, 3.469, 10.22], [8.794, 0.261, 4.086], [7.328, 2.058, 5.42], [4.735, 6.323, 4.442], [7.03, 0.425, 7.502], [2.026, 8.476, 1.526], [9.347, 2.83, 4.011], [0.238, 4.847, 7.798], [7.332, 8.446, 1.257], [7.334, 7.218, 9.652], [3.354, 9.283, 5.374], [7.222, 3.757, 0.936], [0.948, 7.465, 7.887], [2.48, 2.221, 0.57], [5.205, 0.221, 9.407], [10.546, 6.461, 5.629], [3.328, 0.142, 7.615], [0.38, 0.667, 10.438], [5.811, 6.514, 2.0], [7.722, 9.982, 9.76], [2.544, 1.325, 5.472], [0.487, 9.687, 4.264], [6.374, 6.115, 7.483], [5.136, 0.494, 5.678], [2.358, 5.101, 9.533], [5.577, 2.642, 7.233]], "Si": [[3.536, 0.108, 5.957], [5.833, 8.172, 1.907], [6.805, 0.525, 9.114], [6.908, 3.653, 9.919], [2.789, 2.663, 4.501], [9.802, 9.972, 5.125], [4.707, 5.688, 2.976], [9.348, 7.117, 4.638], [8.134, 1.735, 4.047], [3.24, 9.221, 0.806], [3.588, 1.615, 1.618], [0.813, 2.08, 0.388], [4.124, 9.788, 8.676], [1.241, 4.125, 8.916], [10.564, 6.405, 7.296], [6.23, 1.422, 6.47], [6.195, 3.051, 2.007], [0.018, 3.257, 3.063], [7.655, 6.127, 8.427], [8.045, 8.501, 10.404]], "Sr": [[5.772, 8.266, 5.547], [4.535, 6.442, 9.287], [1.325, 6.04, 1.009], [3.946, 2.538, 8.969], [10.409, 9.703, 1.926], [0.291, 9.62, 8.676], [2.038, 7.741, 4.185], [0.224, 2.38, 6.398], [5.89, 4.541, 5.662], [8.301, 5.882, 2.076]]}}, "structure_relaxed_by_dft": {"cubic_cell_side_angstrom": 10.627, "positions_angstrom": {"O": [[0.316, 2.089, 1.976], [5.618, 4.197, 2.982], [8.019, 6.208, 4.519], [7.94, 4.664, 9.171], [10.03, 7.352, 3.183], [3.307, 5.638, 2.274], [3.286, 2.151, 3.079], [3.471, 0.032, 1.55], [1.642, 2.776, 8.139], [4.82, 8.562, 8.059], [10.465, 4.646, 2.406], [9.593, 8.417, 10.515], [8.957, 8.578, 5.341], [7.125, 1.971, 2.821], [1.218, 3.168, 4.263], [2.973, 9.482, 9.825], [5.05, 2.187, 1.221], [8.969, 6.646, 7.723], [5.408, 4.21, 9.709], [3.677, 3.709, 5.261], [10.082, 0.128, 6.49], [4.681, 8.442, 0.775], [7.14, 2.046, 9.609], [5.668, 8.951, 3.277], [0.407, 3.516, 10.285], [8.82, 0.226, 4.045], [7.349, 2.014, 5.401], [4.745, 6.308, 4.431], [7.038, 0.431, 7.493], [2.029, 8.427, 1.478], [9.363, 2.796, 4.009], [0.196, 4.857, 7.829], [7.347, 8.447, 1.266], [7.308, 7.223, 9.652], [3.386, 9.235, 5.391], [7.2, 3.745, 0.926], [0.892, 7.487, 7.892], [2.516, 2.227, 0.511], [5.157, 0.304, 9.359], [10.527, 6.441, 5.642], [3.282, 0.125, 7.592], [0.384, 0.697, 10.455], [5.834, 6.533, 2.013], [7.62, 9.981, 9.765], [2.554, 1.277, 5.418], [0.517, 9.675, 4.242], [6.345, 6.09, 7.497], [5.134, 0.49, 5.7], [2.374, 5.058, 9.462], [5.635, 2.664, 7.207]], "Si": [[3.535, 0.073, 5.936], [5.854, 8.194, 1.938], [6.768, 0.546, 9.094], [6.878, 3.657, 9.912], [2.795, 2.661, 4.532], [9.841, 9.962, 5.113], [4.738, 5.682, 2.958], [9.345, 7.112, 4.643], [8.156, 1.692, 4.03], [3.241, 9.234, 0.818], [3.567, 1.63, 1.615], [0.84, 2.096, 0.401], [4.112, 9.82, 8.668], [1.201, 4.107, 8.912], [10.534, 6.414, 7.305], [6.236, 1.42, 6.461], [6.197, 3.027, 2.008], [0.054, 3.252, 3.099], [7.629, 6.129, 8.438], [8.011, 8.516, 10.396]], "Sr": [[5.81, 8.249, 5.554], [4.524, 6.455, 9.29], [1.383, 5.939, 1.015], [3.891, 2.587, 8.839], [10.434, 9.685, 1.909], [0.349, 9.659, 8.649], [2.048, 7.718, 4.202], [0.123, 2.42, 6.396], [5.941, 4.544, 5.635], [8.318, 5.875, 2.122]]}}, "run_times": ["a learned potential's quench at 7 K/ps in LAMMPS, 4 melts to a run, 4 runs (400 atoms): 4,954 to 5,038 s each on 4 vCPUs (AMD EPYC).", "a learned potential's quench of 6 small cells in LAMMPS (82 atoms): 241 s on 4 vCPUs (AMD EPYC).", "r²SCAN relaxation, 6 runs (80 to 82 atoms): 45 to 57 s each on 16 vCPUs (AMD EPYC).", "r²SCAN single point, 6 runs (80 to 82 atoms): 7 to 12 s each on 16 vCPUs (AMD EPYC).", "HSE06 single point, 6 runs (80 to 82 atoms): 20 to 24 s each on 16 vCPUs (AMD EPYC)."]}